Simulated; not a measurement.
{"series": "Paramagnetic Be on a cation's site, where that cation's formal charge and the defect's charge add to +4, with S = 1", "what_changes": "the host or the site, and with them perhaps the atom that holds the spin", "about": "These values are gathered from the members' own records, and the series may have further members that aren't given here. A pair of members is compared in the methods that have both. The methods disagree on it if two put it in opposite orders, each by more than any stated margin, and it's otherwise too close to tell if one is within that margin. Signs are counted likewise. A percentage is null where the mean size is within the margin. Agreement between methods doesn't show that they're right.", "quantities": [{"quantity": "the isotropic hyperfine coupling of ⁹Be, in MHz", "methods_and_checks": ["These are calculated by DFT in VASP, in HSE06, a dielectric-dependent PBE0, r²SCAN and PBEsol, all at HSE06's static structure, with no spin–orbit coupling. Even in the hybrids, a small isotropic part can be off by tens of per cent or more for that reason, as each record's tests on radicals show. Each cell has one k-point. For the same spin density a coupling goes as 1/S. Against measured couplings, HSE06's median error in size was 7% for nuclei other than transition-metal guests' own, which passed our check, and 39% for those, which missed it: d³ and d⁵ ions were too small, and the d⁷ and d⁸ ions of Co, Ni and Cu too large."], "members": [{"member": "Be_Al(+1) in α-Al₂O₃", "HSE06": 0.26, "DD-PBE0": 0.27, "r²SCAN": 0.21, "PBEsol": 0.2}, {"member": "Be_Ga(+1) in β-Ga₂O₃", "note": "on site 1 of Ga's 2 kinds (4 O at a mean 1.84 Å in the crystal); perhaps not the lowest state", "HSE06": 3.07, "DD-PBE0": 3.06, "r²SCAN": 3.32, "PBEsol": 2.45}, {"member": "Be_In(+1) in bixbyite In₂O₃", "note": "on site 2 of In's 2 kinds (6 O at a mean 2.19 Å in the crystal); perhaps not the lowest state", "HSE06": 0.47, "DD-PBE0": 0.46, "r²SCAN": 0.38, "PBEsol": 0.32}], "agreement": {"margin": 1.0, "all methods": {"on_each_member's_sign": {"agree": 1, "disagree": 0, "too_close_to_tell": 2}, "on_each_pair's_order": {"agree": 2, "disagree": 0, "too_close_to_tell": 1}}, "DD-PBE0 against HSE06": {"on_each_member's_sign": {"agree": 1, "disagree": 0, "too_close_to_tell": 2}, "on_each_pair's_order": {"agree": 2, "disagree": 0, "too_close_to_tell": 1}, "mean_difference": -0.00333, "mean_absolute_difference_as_percent_of_the_mean_size": 0.8, "mean_absolute_difference_in_changes_between_members_as_percent_of_their_mean_size": 0.7}, "r²SCAN against HSE06": {"on_each_member's_sign": {"agree": 1, "disagree": 0, "too_close_to_tell": 2}, "on_each_pair's_order": {"agree": 2, "disagree": 0, "too_close_to_tell": 1}, "mean_difference": 0.0367, "mean_absolute_difference_as_percent_of_the_mean_size": 10.3, "mean_absolute_difference_in_changes_between_members_as_percent_of_their_mean_size": 12.1}, "PBEsol against HSE06": {"on_each_member's_sign": {"agree": 1, "disagree": 0, "too_close_to_tell": 2}, "on_each_pair's_order": {"agree": 2, "disagree": 0, "too_close_to_tell": 1}, "mean_difference": -0.277, "mean_absolute_difference_as_percent_of_the_mean_size": 21.8, "mean_absolute_difference_in_changes_between_members_as_percent_of_their_mean_size": 19.9}}}, {"quantity": "the net spin in the space that is nearer to the guest than to any other atom, in electrons", "methods_and_checks": ["These are calculated by DFT in VASP, in HSE06, a dielectric-dependent PBE0, r²SCAN and PBEsol, all at HSE06's static structure, with no spin–orbit coupling. Even in the hybrids, a small isotropic part can be off by tens of per cent or more for that reason, as each record's tests on radicals show. Each cell has one k-point. For the same spin density a coupling goes as 1/S. Against measured couplings, HSE06's median error in size was 7% for nuclei other than transition-metal guests' own, which passed our check, and 39% for those, which missed it: d³ and d⁵ ions were too small, and the d⁷ and d⁸ ions of Co, Ni and Cu too large."], "members": [{"member": "Be_Al(+1) in α-Al₂O₃", "HSE06": -0.003, "DD-PBE0": -0.003, "r²SCAN": -0.003, "PBEsol": -0.002}, {"member": "Be_Ga(+1) in β-Ga₂O₃", "note": "on site 1 of Ga's 2 kinds (4 O at a mean 1.84 Å in the crystal); perhaps not the lowest state", "HSE06": -0.014, "DD-PBE0": -0.013, "r²SCAN": -0.016, "PBEsol": -0.012}, {"member": "Be_In(+1) in bixbyite In₂O₃", "note": "on site 2 of In's 2 kinds (6 O at a mean 2.19 Å in the crystal); perhaps not the lowest state", "HSE06": -0.005, "DD-PBE0": -0.005, "r²SCAN": -0.006, "PBEsol": -0.004}], "agreement": {"margin": 0.02, "all methods": {"on_each_member's_sign": {"agree": 0, "disagree": 0, "too_close_to_tell": 3}, "on_each_pair's_order": {"agree": 0, "disagree": 0, "too_close_to_tell": 3}}, "DD-PBE0 against HSE06": {"on_each_member's_sign": {"agree": 0, "disagree": 0, "too_close_to_tell": 3}, "on_each_pair's_order": {"agree": 0, "disagree": 0, "too_close_to_tell": 3}, "mean_difference": 0.000333, "mean_absolute_difference_as_percent_of_the_mean_size": null, "mean_absolute_difference_in_changes_between_members_as_percent_of_their_mean_size": null}, "r²SCAN against HSE06": {"on_each_member's_sign": {"agree": 0, "disagree": 0, "too_close_to_tell": 3}, "on_each_pair's_order": {"agree": 0, "disagree": 0, "too_close_to_tell": 3}, "mean_difference": -0.001, "mean_absolute_difference_as_percent_of_the_mean_size": null, "mean_absolute_difference_in_changes_between_members_as_percent_of_their_mean_size": null}, "PBEsol against HSE06": {"on_each_member's_sign": {"agree": 0, "disagree": 0, "too_close_to_tell": 3}, "on_each_pair's_order": {"agree": 0, "disagree": 0, "too_close_to_tell": 3}, "mean_difference": 0.00133, "mean_absolute_difference_as_percent_of_the_mean_size": null, "mean_absolute_difference_in_changes_between_members_as_percent_of_their_mean_size": null}}}]}